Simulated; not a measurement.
{"material": "C2/m As₂Te₃(201) on P-4m2 InGaSb₂(001) [zincblende (100)]", "family": "junctions of semiconductors and insulators", "design": {"substrate": "InGaSb2", "film": "As2Te3", "fit": 1}, "method": "One abrupt interface between two stoichiometric slabs in vacuum, at 0 K, with the film strained to the substrate. Indices are on the axes of each space group's standard setting. Each crystal was relaxed beforehand in r²SCAN+rVV10 in VASP. The learned potential PET-MAD ranked its faces and endings, and with D3 chose the arrangement, and but for magnetic metals and some other magnets set the film's thinning and inner displacements and each slab's far face, which DFT holds as they are. r²SCAN+rVV10 in our DFT code (PAW, 480 eV, dipole correction) relaxed up to 6 Å on each side of the interface, and the same atoms of each slab alone, for up to three pairs of endings. The values are those of the pair with the highest work of separation less the cost of its two cuts, which is the potential's less what the bare slabs gain in DFT. Band edges are those of the unstrained bulk crystals in HSE06, plus any spin–orbit shift from r²SCAN in VASP, lined up by the atoms' potentials in each slab's middle, and followed to the interface along any field there.", "check_against_measurements": {"summary": "The valence offsets were compared with published measurements on 103 pairs, whatever face was measured, and the conduction offsets on 40, many of them derived from measured gaps. They were 0.91 and 0.93 eV off (root mean square). Half of the valence offsets were within 0.38 eV, but 19 missed by over 1 eV, and the worst by 3.9 eV. Sorted afterwards, those with a face that is said to be made neutral by a partly filled plane, or with a warning of a field, did no better than predicting no change, and those with a gap of over 6 eV were about 1.2 eV off. The work and the dipole are unchecked. About a fifth of the library was added after this comparison: most of its magnets, ordered alloys and semimetals, every crystal of over 24 atoms, and those with Pr, Nd or a noble gas.", "properties": {"valence offset": {"bar": "missed, with a mean error in a change of 0.92 eV, against a bar of 0.35 and 1.76 for predicting no change", "least_change_taken_as_resolved": "0.95 eV"}, "conduction offset": {"bar": "missed, with a mean error in a change of 0.70 eV, against a bar of 0.35 and 1.42 for predicting no change", "least_change_taken_as_resolved": "0.95 eV"}}}, "warnings": ["Spin–orbit coupling may close or invert As₂Te₃'s gap, which these edges don't allow for, so they may be out by a few tenths of an eV.", "Under this face, InGaSb₂'s ordered cell has planes with unlike shares of In and Ga, where a random alloy's are alike. So its bare levels and the values belong to this ordering and ending, and needn't be the alloy's.", "InGaSb₂ is a small ordered cell, which stands for a crystal whose mixed atoms are usually disordered. Its gap and band edges may differ from a random one's by a few tenths of an eV.", "Nothing tests how far the two crystals would react in time, or whether this interface could be grown. Other faces, endings or oxygen contents can give very different values."], "caution": "Some of these results are doubtful; see the notes after them.", "substrate": {"formula": "InGaSb2", "space_group": "P-4m2", "lattice_lengths_A": [4.445, 4.445, 6.388], "face": "(001)", "cells_in_the_ending": 2, "outer_planes_before_relaxing": "In, Sb₂ at 1.7 Å", "on_the_relaxed_bare_face": "each element's outermost atom lies at a depth of 0.0 Å for In, 0.3 Å for Sb and 1.9 Å for Ga", "hse06_gap_eV": 0.11, "r2scan_rvv10_gap_without_spin_orbit_coupling_eV": 0.06, "spin_orbit_coupling_included": true, "bare_ionisation_energy_eV": 4.11, "bare_electron_affinity_eV": 4.0}, "film": {"formula": "As2Te3", "space_group": "C2/m", "lattice_lengths_A": [14.653, 4.022, 10.022], "face": "(201)", "cells_in_the_ending": 1, "outer_planes_before_relaxing": "Te, Te at 0.6 Å, AsTe at 1.3 Å, As at 1.9 Å", "on_the_relaxed_bare_face": "each element's outermost atom lies at a depth of 0.0 Å for Te and 1.4 Å for As", "note": "The lattice lengths are the unstrained crystal's, and the bare levels the strained film's.", "hse06_gap_eV": 0.67, "r2scan_rvv10_gap_without_spin_orbit_coupling_eV": 0.57, "spin_orbit_coupling_included": true, "bare_ionisation_energy_eV": 5.07, "bare_electron_affinity_eV": 4.4}, "fit": "3 cells of As₂Te₃(201) on 8 of InGaSb₂(001), with [010] along [110], in 158.0 Å² and 248 atoms; the film is strained by +4.2% and −2.4% in the plane and −2.2% along its normal", "values": {"valence_offset_eV": -0.75, "conduction_offset_eV": -0.2, "work_of_separation_J_per_m2": 0.42, "shortest_distance_across_A": 2.71, "interface_dipole_eV": 0.21, "alignment": "a broken gap (type III), with the lower conduction edge in As₂Te₃ and the higher valence edge in InGaSb₂"}, "standard_errors": {"work_of_separation_J_per_m2": 0.03, "valence_offset_eV": 0.2, "conduction_offset_eV": 0.2, "interface_dipole_eV": 0.24, "shortest_distance_across_A": 0.09}, "definitions": {"valence_offset_eV": "The film's valence edge less the substrate's.", "conduction_offset_eV": "The film's conduction edge less the substrate's.", "work_of_separation_J_per_m2": "The energy to part the interface into two relaxed slabs, with the film still strained.", "shortest_distance_across_A": "The shortest distance between an atom of the substrate and one of the film.", "interface_dipole_eV": "How far joining raises the film's levels against the substrate's, from where a common vacuum level puts them.", "standard_errors": "Rough allowances for tied endings, a field in a slab, charge in r²SCAN's bands or a semimetal's gap on the k-mesh. They aren't statistical, and leave out the method's own error."}, "search": ["the learned potential PET-MAD, with D3's dispersion, relaxed 32 placings of 2 pairs of endings, and has a work of separation of 0.41 J/m² for this one", "InGaSb₂(001) is made neutral by a partly filled outer plane, and ends, before relaxing and in 2 cells of its face, in In, Sb₂ at 1.7 Å", "As₂Te₃ ends, before relaxing and in one cell of its face, in Te, Te at 0.6 Å, AsTe at 1.3 Å, As at 1.9 Å", "InGaSb₂'s indices are on its ordered cell's axes, and its (001) is the (100) face of its parent zincblende"], "other_endings": ["in the same DFT with InGaSb₂ ending in Ga, Sb₂ at 1.5 Å, which ranks 0.01 J/m² behind: valence offset −0.75 eV, conduction offset −0.19 eV, dipole −0.05 eV and work of separation 0.36 J/m², with a bare ionisation energy of 4.37 eV for InGaSb₂ and As–Ga nearest across (its joined cell's furthest atom, of Ga, moved 1.09 Å; less sure, for charge in r²SCAN's own bands and a rearranged bare slab)", "another pair of endings ties with the first, in this ranking or in the potential's alone, so its values could have come first"], "bonding": "shortest distance across 2.71 Å (As–In, the film's atom first); contacts within 1.17 times their covalent radii and 0.7 Å of both atoms' shortest: As–In 0.6 per nm² at 2.71 Å, Te–Sb 0.6 per nm² at 2.89 Å, Te–In 2.5 per nm² at 2.97–3.07 Å", "structure": {"cell_A": [[-8.889, -8.889, 0.0], [4.445, -13.334, 0.0], [0.0, 0.0, 60.48]], "symbols": "In Sb Sb Ga Ga Sb Sb In In Sb Sb Ga Ga Sb Sb In In Sb Sb Ga Ga Sb Sb In In Sb Sb Ga Ga Sb Sb In In Sb Sb Ga Ga Sb Sb In In Sb Sb Ga Ga Sb Sb In In Sb Sb Ga Ga Sb Sb In In Sb Sb Ga Ga Sb Sb In In Sb Sb Ga Ga Sb Sb In In Sb Sb Ga Ga Sb Sb In In Sb Sb Ga Ga Sb Sb In In Sb Sb Ga Ga Sb Sb In In Sb Sb Ga Ga Sb Sb In In Sb Sb Ga Ga Sb Sb In In Sb Sb Ga Ga Sb Sb In In Sb Sb Ga Ga Sb Sb In Te Te As Te As As Te As Te Te Te Te As Te As As Te As Te Te Te Te As Te As As Te As Te Te Te Te As Te As As Te As Te Te Te Te As Te As As Te As Te Te Te Te As Te As As Te As Te Te Te Te As Te As As Te As Te Te Te Te As Te As As Te As Te Te Te Te As Te As As Te As Te Te Te Te As Te As As Te As Te Te Te Te As Te As As Te As Te Te Te Te As Te As As Te As Te Te", "substrate_atoms": 128, "positions_from_the_learned_potential_A": [[-4.45, -13.32, 7.24], [-4.45, -7.11, 7.39], [-4.45, -10.65, 7.39], [-2.23, -20.0, 8.94], [-6.67, -11.11, 8.94], [-2.2, -8.89, 10.46], [-6.69, -8.88, 10.47], [-4.44, -13.33, 12.16], [-4.44, -8.89, 12.16], [-4.44, -6.67, 13.87], [-4.44, -11.11, 13.87], [-6.67, -6.67, 15.36], [-6.67, -11.11, 15.36], [-2.22, -8.89, 16.84], [-6.67, -8.89, 16.84], [-4.44, -13.33, 18.55], [-4.44, -8.89, 18.55], [-4.44, -6.67, 20.26], [-4.44, -11.11, 20.26], [-6.67, -6.67, 21.75], [-6.67, -11.11, 21.75], [-2.22, -8.89, 23.23], [-6.67, -8.89, 23.23], [-4.44, -13.33, 24.94], [-4.44, -8.89, 24.94], [-4.39, -6.69, 26.64], [-4.42, -11.09, 26.62], [-6.68, -6.69, 28.03], [-6.67, -11.23, 28.05], [-1.84, -8.95, 29.84], [-7.16, -8.98, 29.4], [-4.56, -8.8, 30.22], [-0.0, -8.88, 7.24], [-0.0, -2.66, 7.39], [-0.0, -6.21, 7.39], [2.22, -15.55, 8.94], [-2.23, -6.66, 8.94], [-6.64, -13.33, 10.46], [-2.24, -4.44, 10.47], [0.0, -8.89, 12.16], [0.0, -4.44, 12.16], [0.0, -2.22, 13.87], [-0.0, -6.67, 13.87], [-2.22, -2.22, 15.36], [-2.22, -6.67, 15.36], [-6.67, -13.33, 16.84], [-2.22, -4.44, 16.84], [0.0, -8.89, 18.55], [0.0, -4.44, 18.55], [0.0, -2.22, 20.26], [-0.0, -6.67, 20.26], [-2.22, -2.22, 21.75], [-2.22, -6.67, 21.75], [-6.67, -13.33, 23.23], [-2.22, -4.44, 23.23], [0.0, -8.89, 24.94], [0.0, -4.44, 24.94], [-0.03, -2.26, 26.61], [0.02, -6.64, 26.66], [2.18, -15.37, 28.08], [-2.19, -6.84, 28.19], [-6.15, -13.3, 29.62], [-2.08, -4.38, 29.47], [0.33, -4.19, 30.97], [-0.0, -17.77, 7.24], [-0.0, -11.55, 7.39], [-0.0, -15.09, 7.39], [-2.23, -11.11, 8.94], [-2.23, -15.55, 8.94], [2.25, -13.33, 10.46], [-2.24, -13.33, 10.47], [-4.44, -4.44, 12.16], [-0.0, -13.33, 12.16], [0.0, -11.11, 13.87], [-0.0, -15.56, 13.87], [-2.22, -11.11, 15.36], [-2.22, -15.56, 15.36], [2.22, -13.33, 16.84], [-2.22, -13.33, 16.84], [-4.44, -4.44, 18.55], [-0.0, -13.33, 18.55], [0.0, -11.11, 20.26], [-0.0, -15.56, 20.26], [-2.22, -11.11, 21.75], [-2.22, -15.56, 21.75], [2.22, -13.33, 23.23], [-2.22, -13.33, 23.23], [-4.44, -4.44, 24.94], [-0.0, -13.33, 24.94], [-0.02, -11.12, 26.67], [-0.07, -15.54, 26.66], [-2.25, -11.14, 28.22], [-2.3, -15.58, 28.2], [2.67, -13.24, 29.64], [-2.69, -13.36, 29.73], [-0.0, -13.36, 30.23], [-4.45, -22.21, 7.24], [-4.45, -16.0, 7.39], [-4.45, -19.54, 7.39], [2.22, -6.66, 8.94], [2.22, -11.11, 8.94], [-2.2, -17.77, 10.46], [2.2, -8.88, 10.47], [0.0, 0.0, 12.16], [-4.44, -17.78, 12.16], [-4.44, -15.56, 13.87], [-4.44, -20.0, 13.87], [-6.67, -15.56, 15.36], [2.22, -11.11, 15.36], [-2.22, -17.78, 16.84], [2.22, -8.89, 16.84], [0.0, 0.0, 18.55], [-4.44, -17.78, 18.55], [-4.44, -15.56, 20.26], [-4.44, -20.0, 20.26], [-6.67, -15.56, 21.75], [2.22, -11.11, 21.75], [-2.22, -17.78, 23.23], [2.22, -8.89, 23.23], [0.0, 0.0, 24.94], [-4.44, -17.78, 24.94], [-4.48, -15.58, 26.64], [-4.48, -19.97, 26.61], [-6.67, -15.53, 28.22], [2.21, -10.98, 28.17], [-1.78, -17.88, 29.6], [1.84, -8.81, 29.76], [-4.39, -18.0, 30.51], [-2.85, -16.39, 53.24], [-3.42, -3.96, 52.71], [1.5, -8.89, 51.9], [-2.4, -7.93, 51.98], [-0.69, -15.58, 51.43], [-4.43, -5.91, 50.88], [0.32, -10.66, 50.22], [-0.67, -6.69, 50.24], [-1.69, -17.55, 49.59], [-2.32, -5.05, 49.0], [-1.61, -8.72, 47.74], [2.2, -9.59, 47.1], [-3.26, -7.07, 46.52], [0.17, -16.47, 46.37], [0.48, -7.86, 45.84], [-1.75, -14.49, 45.29], [-1.45, -5.88, 44.78], [-0.96, -18.25, 44.63], [-0.52, -9.81, 44.04], [-2.62, -16.62, 43.4], [-3.32, -4.04, 42.19], [-2.47, -7.88, 41.54], [-0.53, -15.73, 40.97], [1.42, -8.84, 40.82], [-4.19, -6.15, 40.28], [-0.5, -6.85, 39.74], [-1.68, -17.5, 39.22], [0.29, -10.61, 39.07], [-2.23, -5.14, 38.48], [-1.37, -8.98, 37.85], [2.29, -9.66, 36.57], [0.28, -16.44, 36.02], [0.65, -8.02, 35.31], [-3.32, -7.1, 35.37], [-1.55, -14.84, 34.81], [-5.09, -5.22, 34.31], [-0.57, -9.81, 33.61], [-0.75, -5.56, 33.03], [-2.51, -16.63, 32.92], [-3.04, -4.33, 32.22], [0.12, -13.43, 53.24], [-0.46, -0.99, 52.71], [-4.42, -14.81, 51.9], [0.56, -4.97, 51.98], [2.28, -12.62, 51.43], [-1.47, -2.95, 50.88], [-5.61, -16.59, 50.22], [-6.6, -12.61, 50.24], [1.28, -14.59, 49.59], [0.65, -2.09, 49.0], [1.35, -5.75, 47.74], [-3.72, -15.51, 47.1], [-0.3, -4.1, 46.52], [3.13, -13.51, 46.37], [-5.45, -13.78, 45.84], [1.21, -11.53, 45.29], [-7.38, -11.8, 44.78], [2.0, -15.28, 44.63], [-6.45, -15.74, 44.04], [0.34, -13.66, 43.4], [-0.36, -1.08, 42.19], [0.49, -4.91, 41.54], [2.44, -12.76, 40.97], [-4.51, -14.76, 40.82], [-1.23, -3.18, 40.28], [-6.42, -12.78, 39.74], [1.28, -14.54, 39.22], [-5.64, -16.54, 39.07], [-8.16, -11.06, 38.48], [1.59, -6.02, 37.85], [-3.66, -15.62, 36.63], [3.24, -13.49, 35.9], [-5.24, -13.92, 35.32], [-0.2, -4.11, 35.15], [1.36, -11.72, 34.83], [2.35, -15.42, 34.06], [-6.46, -15.7, 33.56], [-7.19, -11.73, 33.74], [0.38, -13.76, 33.06], [0.01, -1.42, 32.18], [3.08, -10.46, 53.24], [-6.38, -6.92, 52.71], [-1.46, -11.85, 51.9], [-5.37, -10.9, 51.98], [-3.65, -18.54, 51.43], [-7.4, -8.88, 50.88], [-2.65, -13.63, 50.22], [-3.63, -9.65, 50.24], [-4.65, -20.52, 49.59], [-5.28, -8.01, 49.0], [-4.58, -11.68, 47.74], [-0.76, -12.55, 47.1], [-6.22, -10.03, 46.52], [-2.79, -19.44, 46.37], [-2.48, -10.82, 45.84], [-4.71, -17.45, 45.29], [-4.42, -8.84, 44.78], [-3.93, -21.21, 44.63], [-3.48, -12.77, 44.04], [3.3, -10.69, 43.4], [-6.29, -7.01, 42.19], [-5.43, -10.84, 41.54], [-3.49, -18.69, 40.97], [-1.54, -11.8, 40.82], [-7.16, -9.11, 40.28], [-3.46, -9.82, 39.74], [-4.64, -20.46, 39.22], [-2.67, -13.57, 39.07], [-5.2, -8.1, 38.48], [-4.34, -11.94, 37.85], [-0.61, -12.59, 36.63], [-2.77, -19.42, 35.94], [-2.33, -11.0, 35.34], [-6.23, -9.96, 35.45], [-4.44, -17.61, 34.66], [-3.71, -21.29, 34.16], [-3.49, -12.74, 33.59], [-4.39, -8.86, 33.77], [3.49, -10.75, 32.81], [-5.86, -7.14, 32.35]], "relaxed_positions_A": [[-4.45, -13.32, 7.24], [-4.45, -7.11, 7.39], [-4.45, -10.65, 7.39], [-2.23, -20.0, 8.94], [-6.67, -11.11, 8.94], [-2.2, -8.89, 10.46], [-6.69, -8.88, 10.47], [-4.44, -13.33, 12.16], [-4.44, -8.89, 12.16], [-4.44, -6.67, 13.87], [-4.44, -11.11, 13.87], [-6.67, -6.67, 15.36], [-6.67, -11.11, 15.36], [-2.22, -8.89, 16.84], [-6.67, -8.89, 16.84], [-4.44, -13.33, 18.55], [-4.44, -8.89, 18.55], [-4.44, -6.67, 20.26], [-4.44, -11.11, 20.26], [-6.67, -6.67, 21.75], [-6.67, -11.11, 21.75], [-2.22, -8.89, 23.23], [-6.67, -8.89, 23.23], [-4.44, -13.33, 24.94], [-4.44, -8.89, 24.94], [-4.4, -6.68, 26.63], [-4.41, -11.1, 26.61], [-6.66, -6.68, 28.04], [-6.66, -11.22, 28.03], [-1.83, -8.95, 29.86], [-7.14, -8.99, 29.41], [-4.55, -8.87, 30.24], [-0.0, -8.88, 7.24], [-0.0, -2.66, 7.39], [-0.0, -6.21, 7.39], [2.22, -15.55, 8.94], [-2.23, -6.66, 8.94], [-6.64, -13.33, 10.46], [-2.24, -4.44, 10.47], [0.0, -8.89, 12.16], [0.0, -4.44, 12.16], [0.0, -2.22, 13.87], [0.0, -6.67, 13.87], [-2.22, -2.22, 15.36], [-2.22, -6.67, 15.36], [-6.67, -13.33, 16.84], [-2.22, -4.44, 16.84], [0.0, -8.89, 18.55], [0.0, -4.44, 18.55], [0.0, -2.22, 20.26], [0.0, -6.67, 20.26], [-2.22, -2.22, 21.75], [-2.22, -6.67, 21.75], [-6.67, -13.33, 23.23], [-2.22, -4.44, 23.23], [0.0, -8.89, 24.94], [0.0, -4.44, 24.94], [-0.03, -2.27, 26.6], [0.01, -6.64, 26.67], [2.18, -15.36, 28.08], [-2.22, -6.86, 28.18], [-6.13, -13.28, 29.64], [-2.05, -4.39, 29.46], [0.35, -4.16, 30.97], [-0.0, -17.77, 7.24], [-0.0, -11.55, 7.39], [-0.0, -15.09, 7.39], [-2.23, -11.11, 8.94], [-2.23, -15.55, 8.94], [2.25, -13.33, 10.46], [-2.24, -13.33, 10.47], [-4.44, -4.44, 12.16], [0.0, -13.33, 12.16], [0.0, -11.11, 13.87], [0.0, -15.56, 13.87], [-2.22, -11.11, 15.36], [-2.22, -15.56, 15.36], [2.22, -13.33, 16.84], [-2.22, -13.33, 16.84], [-4.44, -4.44, 18.55], [0.0, -13.33, 18.55], [0.0, -11.11, 20.26], [0.0, -15.56, 20.26], [-2.22, -11.11, 21.75], [-2.22, -15.56, 21.75], [2.22, -13.33, 23.23], [-2.22, -13.33, 23.23], [-4.44, -4.44, 24.94], [0.0, -13.33, 24.94], [-0.02, -11.12, 26.67], [-0.07, -15.53, 26.66], [-2.25, -11.14, 28.22], [-2.31, -15.55, 28.19], [2.72, -13.22, 29.62], [-2.68, -13.35, 29.8], [0.04, -13.34, 30.11], [-4.45, -22.21, 7.24], [-4.45, -16.0, 7.39], [-4.45, -19.54, 7.39], [2.22, -6.66, 8.94], [2.22, -11.11, 8.94], [-2.2, -17.77, 10.46], [2.2, -8.88, 10.47], [0.0, 0.0, 12.16], [-4.44, -17.78, 12.16], [-4.44, -15.56, 13.87], [-4.44, -20.0, 13.87], [-6.67, -15.56, 15.36], [2.22, -11.11, 15.36], [-2.22, -17.78, 16.84], [2.22, -8.89, 16.84], [0.0, 0.0, 18.55], [-4.44, -17.78, 18.55], [-4.44, -15.56, 20.26], [-4.44, -20.0, 20.26], [-6.67, -15.56, 21.75], [2.22, -11.11, 21.75], [-2.22, -17.78, 23.23], [2.22, -8.89, 23.23], [0.0, 0.0, 24.94], [-4.44, -17.78, 24.94], [-4.49, -15.57, 26.64], [-4.47, -19.98, 26.61], [-6.67, -15.51, 28.21], [2.23, -10.96, 28.14], [-1.77, -17.85, 29.57], [1.86, -8.8, 29.77], [-4.37, -17.93, 30.5], [-2.83, -16.41, 53.26], [-3.4, -3.97, 52.74], [1.53, -8.9, 51.92], [-2.38, -7.95, 52.0], [-0.66, -15.6, 51.45], [-4.41, -5.93, 50.91], [0.34, -10.68, 50.24], [-0.65, -6.7, 50.26], [-1.66, -17.57, 49.62], [-2.29, -5.07, 49.03], [-1.59, -8.73, 47.77], [2.23, -9.6, 47.12], [-3.24, -7.08, 46.55], [0.19, -16.49, 46.4], [0.5, -7.87, 45.86], [-1.73, -14.51, 45.32], [-1.43, -5.89, 44.8], [-0.94, -18.26, 44.65], [-0.5, -9.83, 44.06], [-2.6, -16.63, 43.43], [-3.3, -4.06, 42.21], [-2.45, -7.89, 41.57], [-0.5, -15.74, 40.99], [1.44, -8.85, 40.84], [-4.17, -6.16, 40.31], [-0.48, -6.87, 39.76], [-1.66, -17.51, 39.25], [0.31, -10.63, 39.1], [-2.21, -5.15, 38.51], [-1.35, -9.0, 37.87], [2.3, -9.69, 36.59], [0.28, -16.48, 36.08], [0.63, -8.02, 35.4], [-3.32, -7.05, 35.43], [-1.52, -14.86, 34.82], [-5.11, -5.25, 34.43], [-0.55, -9.81, 33.67], [-0.79, -5.53, 33.02], [-2.5, -16.65, 32.95], [-3.05, -4.36, 32.17], [0.14, -13.44, 53.26], [-0.43, -1.01, 52.74], [-4.4, -14.83, 51.92], [0.58, -4.99, 52.0], [2.3, -12.63, 51.45], [-1.45, -2.97, 50.91], [-5.59, -16.6, 50.24], [-6.58, -12.63, 50.26], [1.3, -14.61, 49.62], [0.67, -2.1, 49.03], [1.37, -5.77, 47.77], [-3.7, -15.53, 47.12], [-0.27, -4.12, 46.55], [3.15, -13.53, 46.4], [-5.42, -13.8, 45.86], [1.23, -11.54, 45.32], [-7.36, -11.82, 44.8], [2.02, -15.3, 44.65], [-6.43, -15.75, 44.06], [0.36, -13.67, 43.43], [-0.34, -1.1, 42.21], [0.51, -4.93, 41.57], [2.46, -12.78, 40.99], [-4.48, -14.78, 40.84], [-1.21, -3.2, 40.31], [-6.4, -12.8, 39.76], [1.3, -14.55, 39.25], [-5.61, -16.55, 39.1], [-8.14, -11.08, 38.51], [1.61, -6.03, 37.87], [-3.66, -15.65, 36.64], [3.22, -13.52, 35.9], [-5.25, -13.93, 35.4], [-0.16, -4.07, 35.12], [1.35, -11.72, 34.86], [2.36, -15.39, 33.99], [-6.43, -15.74, 33.64], [-7.18, -11.69, 33.74], [0.38, -13.78, 33.02], [-0.03, -1.38, 32.15], [3.1, -10.48, 53.26], [-6.36, -6.93, 52.74], [-1.44, -11.86, 51.92], [-5.34, -10.91, 52.0], [-3.63, -18.56, 51.45], [-7.37, -8.89, 50.91], [-2.62, -13.64, 50.24], [-3.61, -9.67, 50.26], [-4.63, -20.53, 49.62], [-5.26, -8.03, 49.03], [-4.55, -11.7, 47.77], [-0.74, -12.57, 47.12], [-6.2, -10.05, 46.55], [-2.77, -19.45, 46.4], [-2.46, -10.84, 45.86], [-4.69, -17.47, 45.32], [-4.39, -8.85, 44.8], [-3.9, -21.23, 44.65], [-3.46, -12.79, 44.06], [3.32, -10.71, 43.43], [-6.27, -7.02, 42.21], [-5.41, -10.86, 41.57], [-3.47, -18.71, 40.99], [-1.52, -11.82, 40.84], [-7.13, -9.13, 40.31], [-3.44, -9.83, 39.76], [-4.62, -20.48, 39.25], [-2.65, -13.59, 39.1], [-5.17, -8.11, 38.51], [-4.31, -11.96, 37.87], [-0.58, -12.61, 36.64], [-2.8, -19.42, 36.02], [-2.32, -11.01, 35.41], [-6.27, -9.93, 35.51], [-4.46, -17.59, 34.65], [-3.69, -21.26, 34.2], [-3.47, -12.78, 33.65], [-4.38, -8.86, 33.88], [3.51, -10.72, 32.82], [-5.86, -7.18, 32.44]], "largest_force_eV_per_A": 0.029}, "notes_on_the_results": {"known_limit": "Our DFT code often warns that a k-mesh, which is shifted off Γ, lacks the crystal's symmetry. For 107 bulk crystals with that warning, the HSE06 gaps were within 0.1 eV of VASP's. Its effect on the slabs is untested. ", "warnings": ["InGaSb₂'s bare levels, and so the dipole, are those of its partly filled plane, and may be far from a real surface's. So may the line-up, where the crystals hardly bond.", "r²SCAN inverts InGaSb₂'s bands, at least with spin–orbit coupling, so its shifts are those of its p and s levels at Γ, which were told apart once beforehand. Its edges are less sure for that.", "In r²SCAN's narrower gaps the two crystals' bands overlap, so charge that passes between them may make the offsets too small.", "The joined cell has rearranged, moving an atom of In in InGaSb₂ by 1.2 Å, and another search could end elsewhere.", "Alone, the slab of InGaSb₂ has rearranged, moving an atom of In by 1.3 Å, much as in the joined cell. Its bare levels are that slab's, and the work is measured against it."]}, "run_times": ["structure search with the learned potential PET-MAD and D3 (248 atoms): 565 s on 16 vCPUs (AMD EPYC).", "r²SCAN+rVV10 potentials and edges of a bulk crystal in our DFT code, 2 runs (4 to 10 atoms): 4 to 6 s each on 16 vCPUs (AMD EPYC).", "HSE06 band edges of a bulk crystal in our DFT code, 2 runs (4 to 10 atoms): 6 to 19 s each on 16 vCPUs (AMD EPYC).", "r²SCAN+rVV10 relaxation of a slab in our DFT code, 2 runs (248 atoms): 908 to 1,091 s each on 60 vCPUs (Intel Xeon).", "r²SCAN+rVV10 single point of a slab in our DFT code, 2 runs (248 atoms): 241 to 276 s each on 60 vCPUs (AMD EPYC).", "r²SCAN+rVV10 relaxation of a slab in our DFT code, 3 runs (120 to 128 atoms): 228 to 346 s each on 16 vCPUs (AMD EPYC).", "r²SCAN+rVV10 single point of a slab in our DFT code, 3 runs (120 to 128 atoms): 111 to 138 s each on 16 vCPUs (AMD EPYC).", "r²SCAN+rVV10 relaxation of a slab in our DFT code, with no result as it stopped with an error, 4 runs: 325 to 360 s each on 16 vCPUs (Intel Xeon).", "r²SCAN+rVV10 single point of a slab in our DFT code, with no result as it stopped with an error, 4 runs: 381 to 527 s each on 16 vCPUs (Intel Xeon)."]}